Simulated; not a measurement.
{"series": "Thermal ALD from Ti(CH3CH(CH3)O)4 and Si2Cl6 and then H2", "what_changes": "the film or its face", "about": "These values are gathered from the members' own records, and the series may have further members that aren't given here. A pair of members is compared in the methods that have both. The methods disagree on it if two put it in opposite orders, each by more than any stated margin, and it's otherwise too close to tell if one is within that margin. Signs are counted likewise. A percentage is null where the mean size is within the margin. Agreement between methods doesn't show that they're right.", "quantities": [{"quantity": "the lowest temperature at which the precursor by itself goes on depositing its metal, or a carbide, nitride, oxide or phosphide of it, in K", "methods_and_checks": ["Our own mean-field simulations of thermal ALD on one face of the film, every 25 °C from 50 to 650 °C, with rate constants from plane-wave DFT: rev-vdW-DF2's structures and vibrations, and each functional's single points. Doses are 10 Pa of the precursor for 2 s and 100 Pa of each co-reactant for 10 s. optB88-vdW is close kin to rev-vdW-DF2, and RPBE has no dispersion, which can give a molecule a false barrier to landing. The model has only the film's own surface and buries free carbon only where a quantity says so, so it can miss the decomposition that ends a real window. It assumes that by-products never return, so that an uphill cycle can run, that a dose of Si or B limits itself, and that just one layer of a compound film can react in a cycle, and mixes freely. It also assumes that H and a co-reactant's own species don't crowd the precursor's, though in DFT's layers they do. Many windows rest on that, so a note gives rev-vdW-DF2's value with shared crowding where it differs. Each cycle has its own list of steps, whose choice can change a carbon-bearing precursor's growth hundreds of times, and decide whether there is any. A full layer can jam, since a step's products need their whole size in it, which can give a false lack of growth. Growth can be very sensitive to those sizes: making one residue 7% smaller cut one cycle's a hundredfold, and giving fragments that differ only in H their own sizes, in place of one, moved some onsets by over 200 K, in several functionals alike. Growth counts as the film's where it's near its composition, the precursor doesn't go on depositing with its residues, and no one foreign solid stays favoured, with over one atom a nm² of its foreign elements on the face, through all the doses (in unlimited growth, the precursor's) of the last cycle, or of most of the last ones where they swing. One usually is after some dose, so a real film may be impure. Growth doesn't count as self-limited where a longer dose of the precursor, or of a co-reactant with Al or Zn, was found to raise the deposit steeply, to several layers. All four functionals put every checked deposition from a halide, a carbonyl or RuO4 too far uphill, by about half of its enthalpy's mean size, so a lack of growth, or etching, may be false even where they agree. This model missed our pass mark against published processes (70% of each outcome right, and temperatures within 50 K, better than guessing their median and 75% in order). So did an earlier version, whose cases guided its changes. It ran at its own doses, on flat faces, and is fitted to no case, but wasn't built blind to any. Growth counted, self-limited or not, at any temperature that the paper tried, unless one foreign solid stayed favoured. The figures are rev-vdW-DF2's. Its new cases are too few for a pass. Of 6 processes that grew the metal, it grew it in 3, but all of those are just old cases with one more dose. In 6 that grew an oxide or a nitride, it grew no metal, but nothing else either. For 7 precursors, its temperatures of decomposition were a mean 219 K from the published ones (42% of the absolute temperature; +162 K with its sign), or 120 K (23%; +40 K) if their carbon can become graphite, against 85 K for guessing their median. Many of the published ones are only upper bounds, and one is disputed. On the old cases, which are no test of the changes, it grew the metal in 19 of the 24 that did (RPBE in 4, and rev-vdW-DF2 in 2 if every adsorbate crowds every other), and wrongly in 3 of the 11 that didn't. It was off by 78 K (16%; +58 K) in 18 lowest reported temperatures of growth, against 47 K for guessing, and by 267 K (50%; +255 K) in 8 of decomposition, or 126 K (24%; +37 K) with graphite, against 86 K. Temperatures outside 50 to 650 °C count as those ends, and without graphite 9 of the 15 precursors didn't decompose below 650 °C. Most of the processes that grew the metal burn the ligands of Ru, Rh or Ir, and none confirms the model's growth from a chloride, or of a silicide or an aluminide. The model also missed our pass mark on published processes for Co, Cu, Ni, Pt, W and four nitrides, with no silicide or aluminide among them. They were listed beforehand, but the model was then changed after runs on closely related cycles, and a few weren't calculated. In rev-vdW-DF2 it grew the metal in 13 of 15 that did (7 if every adsorbate crowds every other, and 4 in RPBE), though two of those were only a Cu precursor's own decomposition. The count stayed at 13 until more of nitrogen's steps were added, which made it 14, but that came after these results had been seen, so the gain is no test. It grew the metal in just 2 of 12 more that had been set aside as poorer tests. It grew a conducting nitride in 2 of 10 that did, and only from 450 °C. Of 28 that gave an oxide, another nitride or nothing, it wrongly grew the conductor in 11 (4 with that crowding), and nothing in 14. With O₂ or O₃ as the only co-reactant, all 12 processes of Co, Cu, Ni and W really gave oxides, but it gave the metal in 7. It was off by a mean 122 K (23% of the absolute temperature; +89 K with its sign) in 11 lowest reported temperatures of growth, most of all on the nitrides, against 79 K for guessing their median. In 11 temperatures of decomposition, many only bounds and none on Cu or Ni, it was off by 264 K (51%; +264 K), or 135 K (26%; +84 K) with graphite, against 66 K. Those figures count as 650 °C the 2 that didn't grow below that, and the 7 that didn't decompose (1 with graphite)."], "members": [{"member": "C49-TiSi₂(021)", "note": "No temperature can be given in RPBE. With shared crowding, 648 K. Any metal from the precursor by itself grows at this compound face's rates, though it would soon cover the face, so such growth may be false. The precursor's carbon has no sink in the model's main runs, so any that stays shuts the face, and limits the growth by assumption. A lack of deposition by the precursor alone, or a window's upper end, is therefore no sign that it's stable. In the other limit, if its carbon can also become graphite with no barrier, which may be too easy, the precursor alone first goes on depositing at 200 °C in rev-vdW-DF2. Only bare C atoms and chains become graphite, so any other fragments can jam the face, and delay that by over 100 K.", "rev-vdW-DF2": 598.0, "r²SCAN+rVV10": 648.0, "optB88-vdW": 698.0}, {"member": "C54-TiSi₂(111)", "note": "No temperature can be given in rev-vdW-DF2, r²SCAN+rVV10, optB88-vdW and RPBE. The precursor's carbon has no sink in the model's main runs, so any that stays shuts the face, and limits the growth by assumption. A lack of deposition by the precursor alone, or a window's upper end, is therefore no sign that it's stable. In the other limit, if its carbon can also become graphite with no barrier, which may be too easy, the precursor alone first goes on depositing at 650 °C in rev-vdW-DF2. Only bare C atoms and chains become graphite, so any other fragments can jam the face, and delay that by over 100 K. Near or below the simulated amounts of O*, DFT's layers rebuild the face or react, so their saturation is unsure, and a real face may go on reacting."}, {"member": "C54-TiSi₂(131)", "note": "No temperature can be given in rev-vdW-DF2 and r²SCAN+rVV10. With shared crowding, 823 K. Any metal from the precursor by itself grows at this compound face's rates, though it would soon cover the face, so such growth may be false. The precursor's carbon has no sink in the model's main runs, so any that stays shuts the face, and limits the growth by assumption. A lack of deposition by the precursor alone, or a window's upper end, is therefore no sign that it's stable. In the other limit, if its carbon can also become graphite with no barrier, which may be too easy, the precursor alone first goes on depositing at 300 °C in rev-vdW-DF2. Only bare C atoms and chains become graphite, so any other fragments can jam the face, and delay that by over 100 K. Near or below the simulated amounts of O*, DFT's layers rebuild the face or react, so their saturation is unsure, and a real face may go on reacting.", "optB88-vdW": 898.0, "RPBE": 573.0}, {"member": "Ti₅Si₃(0001)", "note": "No temperature can be given in rev-vdW-DF2, r²SCAN+rVV10, optB88-vdW and RPBE. The precursor's carbon has no sink in the model's main runs, so any that stays shuts the face, and limits the growth by assumption. A lack of deposition by the precursor alone, or a window's upper end, is therefore no sign that it's stable. In the other limit, if its carbon can also become graphite with no barrier, which may be too easy, the precursor alone still stops up to 650 °C in rev-vdW-DF2. Other residues, or fragments that don't reach bare C, can still shut the face, so that is no sign of stability either."}]}, {"quantity": "the lowest temperature at which one dose of the precursor by itself leaves a C atom a nm² in broken ligands, in K", "methods_and_checks": ["Our own mean-field simulations of thermal ALD on one face of the film, every 25 °C from 50 to 650 °C, with rate constants from plane-wave DFT: rev-vdW-DF2's structures and vibrations, and each functional's single points. Doses are 10 Pa of the precursor for 2 s and 100 Pa of each co-reactant for 10 s. optB88-vdW is close kin to rev-vdW-DF2, and RPBE has no dispersion, which can give a molecule a false barrier to landing. The model has only the film's own surface and buries free carbon only where a quantity says so, so it can miss the decomposition that ends a real window. It assumes that by-products never return, so that an uphill cycle can run, that a dose of Si or B limits itself, and that just one layer of a compound film can react in a cycle, and mixes freely. It also assumes that H and a co-reactant's own species don't crowd the precursor's, though in DFT's layers they do. Many windows rest on that, so a note gives rev-vdW-DF2's value with shared crowding where it differs. Each cycle has its own list of steps, whose choice can change a carbon-bearing precursor's growth hundreds of times, and decide whether there is any. A full layer can jam, since a step's products need their whole size in it, which can give a false lack of growth. Growth can be very sensitive to those sizes: making one residue 7% smaller cut one cycle's a hundredfold, and giving fragments that differ only in H their own sizes, in place of one, moved some onsets by over 200 K, in several functionals alike. Growth counts as the film's where it's near its composition, the precursor doesn't go on depositing with its residues, and no one foreign solid stays favoured, with over one atom a nm² of its foreign elements on the face, through all the doses (in unlimited growth, the precursor's) of the last cycle, or of most of the last ones where they swing. One usually is after some dose, so a real film may be impure. Growth doesn't count as self-limited where a longer dose of the precursor, or of a co-reactant with Al or Zn, was found to raise the deposit steeply, to several layers. All four functionals put every checked deposition from a halide, a carbonyl or RuO4 too far uphill, by about half of its enthalpy's mean size, so a lack of growth, or etching, may be false even where they agree. This model missed our pass mark against published processes (70% of each outcome right, and temperatures within 50 K, better than guessing their median and 75% in order). So did an earlier version, whose cases guided its changes. It ran at its own doses, on flat faces, and is fitted to no case, but wasn't built blind to any. Growth counted, self-limited or not, at any temperature that the paper tried, unless one foreign solid stayed favoured. The figures are rev-vdW-DF2's. Its new cases are too few for a pass. Of 6 processes that grew the metal, it grew it in 3, but all of those are just old cases with one more dose. In 6 that grew an oxide or a nitride, it grew no metal, but nothing else either. For 7 precursors, its temperatures of decomposition were a mean 219 K from the published ones (42% of the absolute temperature; +162 K with its sign), or 120 K (23%; +40 K) if their carbon can become graphite, against 85 K for guessing their median. Many of the published ones are only upper bounds, and one is disputed. On the old cases, which are no test of the changes, it grew the metal in 19 of the 24 that did (RPBE in 4, and rev-vdW-DF2 in 2 if every adsorbate crowds every other), and wrongly in 3 of the 11 that didn't. It was off by 78 K (16%; +58 K) in 18 lowest reported temperatures of growth, against 47 K for guessing, and by 267 K (50%; +255 K) in 8 of decomposition, or 126 K (24%; +37 K) with graphite, against 86 K. Temperatures outside 50 to 650 °C count as those ends, and without graphite 9 of the 15 precursors didn't decompose below 650 °C. Most of the processes that grew the metal burn the ligands of Ru, Rh or Ir, and none confirms the model's growth from a chloride, or of a silicide or an aluminide. The model also missed our pass mark on published processes for Co, Cu, Ni, Pt, W and four nitrides, with no silicide or aluminide among them. They were listed beforehand, but the model was then changed after runs on closely related cycles, and a few weren't calculated. In rev-vdW-DF2 it grew the metal in 13 of 15 that did (7 if every adsorbate crowds every other, and 4 in RPBE), though two of those were only a Cu precursor's own decomposition. The count stayed at 13 until more of nitrogen's steps were added, which made it 14, but that came after these results had been seen, so the gain is no test. It grew the metal in just 2 of 12 more that had been set aside as poorer tests. It grew a conducting nitride in 2 of 10 that did, and only from 450 °C. Of 28 that gave an oxide, another nitride or nothing, it wrongly grew the conductor in 11 (4 with that crowding), and nothing in 14. With O₂ or O₃ as the only co-reactant, all 12 processes of Co, Cu, Ni and W really gave oxides, but it gave the metal in 7. It was off by a mean 122 K (23% of the absolute temperature; +89 K with its sign) in 11 lowest reported temperatures of growth, most of all on the nitrides, against 79 K for guessing their median. In 11 temperatures of decomposition, many only bounds and none on Cu or Ni, it was off by 264 K (51%; +264 K), or 135 K (26%; +84 K) with graphite, against 66 K. Those figures count as 650 °C the 2 that didn't grow below that, and the 7 that didn't decompose (1 with graphite)."], "members": [{"member": "C49-TiSi₂(021)", "note": "None up to 923 K in RPBE. Any metal from the precursor by itself grows at this compound face's rates, though it would soon cover the face, so such growth may be false. The precursor's carbon has no sink in the model's main runs, so any that stays shuts the face, and limits the growth by assumption. A lack of deposition by the precursor alone, or a window's upper end, is therefore no sign that it's stable. In the other limit, if its carbon can also become graphite with no barrier, which may be too easy, the precursor alone first goes on depositing at 200 °C in rev-vdW-DF2. Only bare C atoms and chains become graphite, so any other fragments can jam the face, and delay that by over 100 K.", "rev-vdW-DF2": 398.0, "r²SCAN+rVV10": 448.0, "optB88-vdW": 448.0}, {"member": "C54-TiSi₂(111)", "note": "None up to 923 K in RPBE. With shared crowding, 398 K. The precursor's carbon has no sink in the model's main runs, so any that stays shuts the face, and limits the growth by assumption. A lack of deposition by the precursor alone, or a window's upper end, is therefore no sign that it's stable. In the other limit, if its carbon can also become graphite with no barrier, which may be too easy, the precursor alone first goes on depositing at 650 °C in rev-vdW-DF2. Only bare C atoms and chains become graphite, so any other fragments can jam the face, and delay that by over 100 K. Near or below the simulated amounts of O*, DFT's layers rebuild the face or react, so their saturation is unsure, and a real face may go on reacting.", "rev-vdW-DF2": 373.0, "r²SCAN+rVV10": 398.0, "optB88-vdW": 398.0}, {"member": "C54-TiSi₂(131)", "note": "Perhaps lower in rev-vdW-DF2, r²SCAN+rVV10 and optB88-vdW. With shared crowding, 498 K. Any metal from the precursor by itself grows at this compound face's rates, though it would soon cover the face, so such growth may be false. The precursor's carbon has no sink in the model's main runs, so any that stays shuts the face, and limits the growth by assumption. A lack of deposition by the precursor alone, or a window's upper end, is therefore no sign that it's stable. In the other limit, if its carbon can also become graphite with no barrier, which may be too easy, the precursor alone first goes on depositing at 300 °C in rev-vdW-DF2. Only bare C atoms and chains become graphite, so any other fragments can jam the face, and delay that by over 100 K. Near or below the simulated amounts of O*, DFT's layers rebuild the face or react, so their saturation is unsure, and a real face may go on reacting.", "rev-vdW-DF2": 323.0, "r²SCAN+rVV10": 323.0, "optB88-vdW": 323.0, "RPBE": 648.0}, {"member": "Ti₅Si₃(0001)", "note": "None up to 923 K in RPBE. Perhaps lower in rev-vdW-DF2, r²SCAN+rVV10 and optB88-vdW. The precursor's carbon has no sink in the model's main runs, so any that stays shuts the face, and limits the growth by assumption. A lack of deposition by the precursor alone, or a window's upper end, is therefore no sign that it's stable. In the other limit, if its carbon can also become graphite with no barrier, which may be too easy, the precursor alone still stops up to 650 °C in rev-vdW-DF2. Other residues, or fragments that don't reach bare C, can still shut the face, so that is no sign of stability either.", "rev-vdW-DF2": 323.0, "r²SCAN+rVV10": 323.0, "optB88-vdW": 323.0}], "agreement": {"margin": 25.0, "all methods but RPBE": {"on_each_member's_sign": {"agree": 4, "disagree": 0}, "on_each_pair's_order": {"agree": 4, "disagree": 0, "too_close_to_tell": 2}}, "all methods": {"on_each_member's_sign": {"agree": 4, "disagree": 0}, "on_each_pair's_order": {"agree": 4, "disagree": 0, "too_close_to_tell": 2}}, "r²SCAN+rVV10 against rev-vdW-DF2": {"on_each_member's_sign": {"agree": 4, "disagree": 0}, "on_each_pair's_order": {"agree": 4, "disagree": 0, "too_close_to_tell": 2}, "mean_difference": 18.8, "mean_absolute_difference_as_percent_of_the_mean_size": 5.3, "mean_absolute_difference_in_changes_between_members_as_percent_of_their_mean_size": 63.6}, "optB88-vdW against rev-vdW-DF2": {"on_each_member's_sign": {"agree": 4, "disagree": 0}, "on_each_pair's_order": {"agree": 4, "disagree": 0, "too_close_to_tell": 2}, "mean_difference": 18.8, "mean_absolute_difference_as_percent_of_the_mean_size": 5.3, "mean_absolute_difference_in_changes_between_members_as_percent_of_their_mean_size": 63.6}}}, {"quantity": "the lowest temperature at which the precursor by itself goes on depositing if its carbon can also become graphite with no barrier, in K", "methods_and_checks": ["Our own mean-field simulations of thermal ALD on one face of the film, every 25 °C from 50 to 650 °C, with rate constants from plane-wave DFT: rev-vdW-DF2's structures and vibrations, and each functional's single points. Doses are 10 Pa of the precursor for 2 s and 100 Pa of each co-reactant for 10 s. optB88-vdW is close kin to rev-vdW-DF2, and RPBE has no dispersion, which can give a molecule a false barrier to landing. The model has only the film's own surface and buries free carbon only where a quantity says so, so it can miss the decomposition that ends a real window. It assumes that by-products never return, so that an uphill cycle can run, that a dose of Si or B limits itself, and that just one layer of a compound film can react in a cycle, and mixes freely. It also assumes that H and a co-reactant's own species don't crowd the precursor's, though in DFT's layers they do. Many windows rest on that, so a note gives rev-vdW-DF2's value with shared crowding where it differs. Each cycle has its own list of steps, whose choice can change a carbon-bearing precursor's growth hundreds of times, and decide whether there is any. A full layer can jam, since a step's products need their whole size in it, which can give a false lack of growth. Growth can be very sensitive to those sizes: making one residue 7% smaller cut one cycle's a hundredfold, and giving fragments that differ only in H their own sizes, in place of one, moved some onsets by over 200 K, in several functionals alike. Growth counts as the film's where it's near its composition, the precursor doesn't go on depositing with its residues, and no one foreign solid stays favoured, with over one atom a nm² of its foreign elements on the face, through all the doses (in unlimited growth, the precursor's) of the last cycle, or of most of the last ones where they swing. One usually is after some dose, so a real film may be impure. Growth doesn't count as self-limited where a longer dose of the precursor, or of a co-reactant with Al or Zn, was found to raise the deposit steeply, to several layers. All four functionals put every checked deposition from a halide, a carbonyl or RuO4 too far uphill, by about half of its enthalpy's mean size, so a lack of growth, or etching, may be false even where they agree. This model missed our pass mark against published processes (70% of each outcome right, and temperatures within 50 K, better than guessing their median and 75% in order). So did an earlier version, whose cases guided its changes. It ran at its own doses, on flat faces, and is fitted to no case, but wasn't built blind to any. Growth counted, self-limited or not, at any temperature that the paper tried, unless one foreign solid stayed favoured. The figures are rev-vdW-DF2's. Its new cases are too few for a pass. Of 6 processes that grew the metal, it grew it in 3, but all of those are just old cases with one more dose. In 6 that grew an oxide or a nitride, it grew no metal, but nothing else either. For 7 precursors, its temperatures of decomposition were a mean 219 K from the published ones (42% of the absolute temperature; +162 K with its sign), or 120 K (23%; +40 K) if their carbon can become graphite, against 85 K for guessing their median. Many of the published ones are only upper bounds, and one is disputed. On the old cases, which are no test of the changes, it grew the metal in 19 of the 24 that did (RPBE in 4, and rev-vdW-DF2 in 2 if every adsorbate crowds every other), and wrongly in 3 of the 11 that didn't. It was off by 78 K (16%; +58 K) in 18 lowest reported temperatures of growth, against 47 K for guessing, and by 267 K (50%; +255 K) in 8 of decomposition, or 126 K (24%; +37 K) with graphite, against 86 K. Temperatures outside 50 to 650 °C count as those ends, and without graphite 9 of the 15 precursors didn't decompose below 650 °C. Most of the processes that grew the metal burn the ligands of Ru, Rh or Ir, and none confirms the model's growth from a chloride, or of a silicide or an aluminide. The model also missed our pass mark on published processes for Co, Cu, Ni, Pt, W and four nitrides, with no silicide or aluminide among them. They were listed beforehand, but the model was then changed after runs on closely related cycles, and a few weren't calculated. In rev-vdW-DF2 it grew the metal in 13 of 15 that did (7 if every adsorbate crowds every other, and 4 in RPBE), though two of those were only a Cu precursor's own decomposition. The count stayed at 13 until more of nitrogen's steps were added, which made it 14, but that came after these results had been seen, so the gain is no test. It grew the metal in just 2 of 12 more that had been set aside as poorer tests. It grew a conducting nitride in 2 of 10 that did, and only from 450 °C. Of 28 that gave an oxide, another nitride or nothing, it wrongly grew the conductor in 11 (4 with that crowding), and nothing in 14. With O₂ or O₃ as the only co-reactant, all 12 processes of Co, Cu, Ni and W really gave oxides, but it gave the metal in 7. It was off by a mean 122 K (23% of the absolute temperature; +89 K with its sign) in 11 lowest reported temperatures of growth, most of all on the nitrides, against 79 K for guessing their median. In 11 temperatures of decomposition, many only bounds and none on Cu or Ni, it was off by 264 K (51%; +264 K), or 135 K (26%; +84 K) with graphite, against 66 K. Those figures count as 650 °C the 2 that didn't grow below that, and the 7 that didn't decompose (1 with graphite)."], "members": [{"member": "C49-TiSi₂(021)", "note": "No temperature can be given in RPBE. With shared crowding, 498 K. Any metal from the precursor by itself grows at this compound face's rates, though it would soon cover the face, so such growth may be false. The precursor's carbon has no sink in the model's main runs, so any that stays shuts the face, and limits the growth by assumption. A lack of deposition by the precursor alone, or a window's upper end, is therefore no sign that it's stable. In the other limit, if its carbon can also become graphite with no barrier, which may be too easy, the precursor alone first goes on depositing at 200 °C in rev-vdW-DF2. Only bare C atoms and chains become graphite, so any other fragments can jam the face, and delay that by over 100 K.", "rev-vdW-DF2": 473.0, "r²SCAN+rVV10": 523.0, "optB88-vdW": 498.0}, {"member": "C54-TiSi₂(111)", "note": "No temperature can be given in r²SCAN+rVV10, optB88-vdW and RPBE. With shared crowding, none. The precursor's carbon has no sink in the model's main runs, so any that stays shuts the face, and limits the growth by assumption. A lack of deposition by the precursor alone, or a window's upper end, is therefore no sign that it's stable. In the other limit, if its carbon can also become graphite with no barrier, which may be too easy, the precursor alone first goes on depositing at 650 °C in rev-vdW-DF2. Only bare C atoms and chains become graphite, so any other fragments can jam the face, and delay that by over 100 K. Near or below the simulated amounts of O*, DFT's layers rebuild the face or react, so their saturation is unsure, and a real face may go on reacting.", "rev-vdW-DF2": 923.0}, {"member": "C54-TiSi₂(131)", "note": "Any metal from the precursor by itself grows at this compound face's rates, though it would soon cover the face, so such growth may be false. The precursor's carbon has no sink in the model's main runs, so any that stays shuts the face, and limits the growth by assumption. A lack of deposition by the precursor alone, or a window's upper end, is therefore no sign that it's stable. In the other limit, if its carbon can also become graphite with no barrier, which may be too easy, the precursor alone first goes on depositing at 300 °C in rev-vdW-DF2. Only bare C atoms and chains become graphite, so any other fragments can jam the face, and delay that by over 100 K. Near or below the simulated amounts of O*, DFT's layers rebuild the face or react, so their saturation is unsure, and a real face may go on reacting.", "rev-vdW-DF2": 573.0, "r²SCAN+rVV10": 723.0, "optB88-vdW": 548.0, "RPBE": 523.0}, {"member": "Ti₅Si₃(0001)", "note": "No temperature can be given in rev-vdW-DF2, r²SCAN+rVV10, optB88-vdW and RPBE. The precursor's carbon has no sink in the model's main runs, so any that stays shuts the face, and limits the growth by assumption. A lack of deposition by the precursor alone, or a window's upper end, is therefore no sign that it's stable. In the other limit, if its carbon can also become graphite with no barrier, which may be too easy, the precursor alone still stops up to 650 °C in rev-vdW-DF2. Other residues, or fragments that don't reach bare C, can still shut the face, so that is no sign of stability either."}], "agreement": {"margin": 25.0, "all methods but RPBE": {"on_each_member's_sign": {"agree": 2, "disagree": 0}, "on_each_pair's_order": {"agree": 1, "disagree": 0}}, "all methods": {"on_each_member's_sign": {"agree": 2, "disagree": 0}, "on_each_pair's_order": {"agree": 1, "disagree": 0}}, "r²SCAN+rVV10 against rev-vdW-DF2": {"on_each_member's_sign": {"agree": 2, "disagree": 0}, "on_each_pair's_order": {"agree": 1, "disagree": 0}, "mean_difference": 100.0, "mean_absolute_difference_as_percent_of_the_mean_size": 19.1, "mean_absolute_difference_in_changes_between_members_as_percent_of_their_mean_size": 100.0}, "optB88-vdW against rev-vdW-DF2": {"on_each_member's_sign": {"agree": 2, "disagree": 0}, "on_each_pair's_order": {"agree": 1, "disagree": 0}, "mean_difference": 0.0, "mean_absolute_difference_as_percent_of_the_mean_size": 4.8, "mean_absolute_difference_in_changes_between_members_as_percent_of_their_mean_size": 50.0}}}, {"quantity": "the width of the film's window of self-limited growth up to 400 °C, in K (25 for each temperature in it)", "methods_and_checks": ["Our own mean-field simulations of thermal ALD on one face of the film, every 25 °C from 50 to 650 °C, with rate constants from plane-wave DFT: rev-vdW-DF2's structures and vibrations, and each functional's single points. Doses are 10 Pa of the precursor for 2 s and 100 Pa of each co-reactant for 10 s. optB88-vdW is close kin to rev-vdW-DF2, and RPBE has no dispersion, which can give a molecule a false barrier to landing. The model has only the film's own surface and buries free carbon only where a quantity says so, so it can miss the decomposition that ends a real window. It assumes that by-products never return, so that an uphill cycle can run, that a dose of Si or B limits itself, and that just one layer of a compound film can react in a cycle, and mixes freely. It also assumes that H and a co-reactant's own species don't crowd the precursor's, though in DFT's layers they do. Many windows rest on that, so a note gives rev-vdW-DF2's value with shared crowding where it differs. Each cycle has its own list of steps, whose choice can change a carbon-bearing precursor's growth hundreds of times, and decide whether there is any. A full layer can jam, since a step's products need their whole size in it, which can give a false lack of growth. Growth can be very sensitive to those sizes: making one residue 7% smaller cut one cycle's a hundredfold, and giving fragments that differ only in H their own sizes, in place of one, moved some onsets by over 200 K, in several functionals alike. Growth counts as the film's where it's near its composition, the precursor doesn't go on depositing with its residues, and no one foreign solid stays favoured, with over one atom a nm² of its foreign elements on the face, through all the doses (in unlimited growth, the precursor's) of the last cycle, or of most of the last ones where they swing. One usually is after some dose, so a real film may be impure. Growth doesn't count as self-limited where a longer dose of the precursor, or of a co-reactant with Al or Zn, was found to raise the deposit steeply, to several layers. All four functionals put every checked deposition from a halide, a carbonyl or RuO4 too far uphill, by about half of its enthalpy's mean size, so a lack of growth, or etching, may be false even where they agree. This model missed our pass mark against published processes (70% of each outcome right, and temperatures within 50 K, better than guessing their median and 75% in order). So did an earlier version, whose cases guided its changes. It ran at its own doses, on flat faces, and is fitted to no case, but wasn't built blind to any. Growth counted, self-limited or not, at any temperature that the paper tried, unless one foreign solid stayed favoured. The figures are rev-vdW-DF2's. Its new cases are too few for a pass. Of 6 processes that grew the metal, it grew it in 3, but all of those are just old cases with one more dose. In 6 that grew an oxide or a nitride, it grew no metal, but nothing else either. For 7 precursors, its temperatures of decomposition were a mean 219 K from the published ones (42% of the absolute temperature; +162 K with its sign), or 120 K (23%; +40 K) if their carbon can become graphite, against 85 K for guessing their median. Many of the published ones are only upper bounds, and one is disputed. On the old cases, which are no test of the changes, it grew the metal in 19 of the 24 that did (RPBE in 4, and rev-vdW-DF2 in 2 if every adsorbate crowds every other), and wrongly in 3 of the 11 that didn't. It was off by 78 K (16%; +58 K) in 18 lowest reported temperatures of growth, against 47 K for guessing, and by 267 K (50%; +255 K) in 8 of decomposition, or 126 K (24%; +37 K) with graphite, against 86 K. Temperatures outside 50 to 650 °C count as those ends, and without graphite 9 of the 15 precursors didn't decompose below 650 °C. Most of the processes that grew the metal burn the ligands of Ru, Rh or Ir, and none confirms the model's growth from a chloride, or of a silicide or an aluminide. The model also missed our pass mark on published processes for Co, Cu, Ni, Pt, W and four nitrides, with no silicide or aluminide among them. They were listed beforehand, but the model was then changed after runs on closely related cycles, and a few weren't calculated. In rev-vdW-DF2 it grew the metal in 13 of 15 that did (7 if every adsorbate crowds every other, and 4 in RPBE), though two of those were only a Cu precursor's own decomposition. The count stayed at 13 until more of nitrogen's steps were added, which made it 14, but that came after these results had been seen, so the gain is no test. It grew the metal in just 2 of 12 more that had been set aside as poorer tests. It grew a conducting nitride in 2 of 10 that did, and only from 450 °C. Of 28 that gave an oxide, another nitride or nothing, it wrongly grew the conductor in 11 (4 with that crowding), and nothing in 14. With O₂ or O₃ as the only co-reactant, all 12 processes of Co, Cu, Ni and W really gave oxides, but it gave the metal in 7. It was off by a mean 122 K (23% of the absolute temperature; +89 K with its sign) in 11 lowest reported temperatures of growth, most of all on the nitrides, against 79 K for guessing their median. In 11 temperatures of decomposition, many only bounds and none on Cu or Ni, it was off by 264 K (51%; +264 K), or 135 K (26%; +84 K) with graphite, against 66 K. Those figures count as 650 °C the 2 that didn't grow below that, and the 7 that didn't decompose (1 with graphite)."], "members": [{"member": "C49-TiSi₂(021)", "note": "Any metal from the precursor by itself grows at this compound face's rates, though it would soon cover the face, so such growth may be false. The precursor's carbon has no sink in the model's main runs, so any that stays shuts the face, and limits the growth by assumption. A lack of deposition by the precursor alone, or a window's upper end, is therefore no sign that it's stable. In the other limit, if its carbon can also become graphite with no barrier, which may be too easy, the precursor alone first goes on depositing at 200 °C in rev-vdW-DF2. Only bare C atoms and chains become graphite, so any other fragments can jam the face, and delay that by over 100 K.", "rev-vdW-DF2": 0.0, "r²SCAN+rVV10": 0.0, "optB88-vdW": 0.0, "RPBE": 0.0}, {"member": "C54-TiSi₂(111)", "note": "The precursor's carbon has no sink in the model's main runs, so any that stays shuts the face, and limits the growth by assumption. A lack of deposition by the precursor alone, or a window's upper end, is therefore no sign that it's stable. In the other limit, if its carbon can also become graphite with no barrier, which may be too easy, the precursor alone first goes on depositing at 650 °C in rev-vdW-DF2. Only bare C atoms and chains become graphite, so any other fragments can jam the face, and delay that by over 100 K. Near or below the simulated amounts of O* and Si*, DFT's layers rebuild the face or react, so their saturation is unsure, and a real face may go on reacting.", "rev-vdW-DF2": 0.0, "r²SCAN+rVV10": 0.0, "optB88-vdW": 0.0, "RPBE": 0.0}, {"member": "C54-TiSi₂(131)", "note": "Any metal from the precursor by itself grows at this compound face's rates, though it would soon cover the face, so such growth may be false. The precursor's carbon has no sink in the model's main runs, so any that stays shuts the face, and limits the growth by assumption. A lack of deposition by the precursor alone, or a window's upper end, is therefore no sign that it's stable. In the other limit, if its carbon can also become graphite with no barrier, which may be too easy, the precursor alone first goes on depositing at 300 °C in rev-vdW-DF2. Only bare C atoms and chains become graphite, so any other fragments can jam the face, and delay that by over 100 K. Near or below the simulated amounts of O*, DFT's layers rebuild the face or react, so their saturation is unsure, and a real face may go on reacting.", "rev-vdW-DF2": 0.0, "r²SCAN+rVV10": 0.0, "optB88-vdW": 0.0, "RPBE": 0.0}, {"member": "Ti₅Si₃(0001)", "note": "The precursor's carbon has no sink in the model's main runs, so any that stays shuts the face, and limits the growth by assumption. A lack of deposition by the precursor alone, or a window's upper end, is therefore no sign that it's stable. In the other limit, if its carbon can also become graphite with no barrier, which may be too easy, the precursor alone still stops up to 650 °C in rev-vdW-DF2. Other residues, or fragments that don't reach bare C, can still shut the face, so that is no sign of stability either. In rev-vdW-DF2 at 350 to 400 °C a dose converts or removes nearly all of the main solid in the one layer within reach, so with a deeper reach it might go on.", "rev-vdW-DF2": 0.0, "r²SCAN+rVV10": 0.0, "optB88-vdW": 0.0, "RPBE": 0.0}], "agreement": {"margin": 25.0, "all methods but RPBE": {"on_each_member's_sign": {"agree": 0, "disagree": 0, "too_close_to_tell": 4}, "on_each_pair's_order": {"agree": 0, "disagree": 0, "too_close_to_tell": 6}}, "all methods": {"on_each_member's_sign": {"agree": 0, "disagree": 0, "too_close_to_tell": 4}, "on_each_pair's_order": {"agree": 0, "disagree": 0, "too_close_to_tell": 6}}, "r²SCAN+rVV10 against rev-vdW-DF2": {"on_each_member's_sign": {"agree": 0, "disagree": 0, "too_close_to_tell": 4}, "on_each_pair's_order": {"agree": 0, "disagree": 0, "too_close_to_tell": 6}, "mean_difference": 0.0, "mean_absolute_difference_as_percent_of_the_mean_size": null, "mean_absolute_difference_in_changes_between_members_as_percent_of_their_mean_size": null}, "optB88-vdW against rev-vdW-DF2": {"on_each_member's_sign": {"agree": 0, "disagree": 0, "too_close_to_tell": 4}, "on_each_pair's_order": {"agree": 0, "disagree": 0, "too_close_to_tell": 6}, "mean_difference": 0.0, "mean_absolute_difference_as_percent_of_the_mean_size": null, "mean_absolute_difference_in_changes_between_members_as_percent_of_their_mean_size": null}, "RPBE against rev-vdW-DF2": {"on_each_member's_sign": {"agree": 0, "disagree": 0, "too_close_to_tell": 4}, "on_each_pair's_order": {"agree": 0, "disagree": 0, "too_close_to_tell": 6}, "mean_difference": 0.0, "mean_absolute_difference_as_percent_of_the_mean_size": null, "mean_absolute_difference_in_changes_between_members_as_percent_of_their_mean_size": null}}}]}